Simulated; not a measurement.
{"formula": "Mg4Rh3Ag", "space_group": "I4/mmm", "property": "Bader charges", "method": {"name": "r²SCAN, with Bader's analysis of the density", "program": "our DFT code", "known_error": "In our tests on over 100 crystals, our DFT code's and VASP's mean charges of an element differed by 0.01 e in the median, and by about 0.3 e at most, in perchlorates, where our DFT code's match a calculation with all the electrons."}, "notes": ["Sites are numbered by element in the order of the structure's list, and are given only where an element's atoms differ by 0.05 e or more.", "A Bader charge is not an oxidation state: in a salt it's usually smaller, and in an alloy it also counts how the atoms share the space.", "Our own script averages the atoms' charges, and gives any maximum of the density on a bond between two like atoms of a non-metal or metalloid to those atoms.", "Electrons between the atoms, as in an electride, count as an atom's unless the density has a maximum there."], "structure": {"cell": {"a": 4.423, "c": 12.547}, "sites": [["Mg", "8g", 0, 0.5, 0.1311], ["Rh", "2a", 0, 0, 0], ["Rh", "4e", 0, 0, 0.2494], ["Ag", "2b", 0, 0, 0.5]], "relaxed_in": "r²SCAN", "starting_structure": "a guess, made by putting other elements into another crystal's structure, and relaxing or resizing it with learned potentials"}, "values": {"mean_charges_e": {"Mg": 1.58, "Rh": -1.74, "Ag": -1.11}, "charges_of_unlike_sites_e": {"Rh1": -1.64, "Rh2": -1.79}, "mean_basin_volumes_Å3": {"Mg": 5.3, "Rh": 25.8, "Ag": 23.9}}, "ground_state": {"method": "r²SCAN", "program": "our DFT code", "energy_above_hull_meV_per_atom": 0, "magnetic_order": "none"}, "run_times": {"this_property": ["Our DFT code, r²SCAN single point with Bader charges (8 atoms, 800 k-points): 18 s on 4 vCPUs (AMD EPYC)."]}}